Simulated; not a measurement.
{"series": "Local modes of Na on a site of Zn paired with another defect, in wurtzite ZnO", "what_changes": "the partner, with the pair's charge", "about": "These values are gathered from the members' own records, and the series may have further members that aren't given here. A pair of members is compared in the methods that have both. The methods disagree on it if two put it in opposite orders, each by more than any stated margin, and it's otherwise too close to tell if one is within that margin. Signs are counted likewise. A percentage is null where the mean size is within the margin. Agreement between methods doesn't show that they're right.", "quantities": [{"quantity": "the harmonic wavenumber of the highest local vibrational mode of the defect's light atoms and their neighbours, in cm⁻¹", "methods_and_checks": ["Plane-wave PAW DFT in VASP, by finite displacements, in cells of 64 to 224 sites. Each method relaxes the defect itself, on one fixed lattice. A mode counts as local only outside the host's phonon bands, so a defect with none may still vibrate faster than one whose mode lies in a gap between them. Another method's value is for the mode that is highest in r²SCAN, though it may not be that method's own highest. It's r²SCAN's value times their ratio, which may be from a smaller cell or fewer k-points. A small v is a vacancy. For modes of heavier atoms, r²SCAN passed a check against 45 measured lines in semiconductors, with none in an oxide. It found no mode for one. Its harmonic values of the rest were 2.0% off on average and 9% at worst, and its changes between defects in one host were 8% off, with the right sign in 269 of the 270 that were over 3%. HSE06 was about 2% off, and PBEsol and RPBE 3 to 4% too low."], "members": [{"member": "Na_Zn–v_O(+1)", "note": "In r²SCAN no such mode was found."}, {"member": "Na_Zn–v_O(-1)", "note": "In r²SCAN no such mode was found."}, {"member": "Cu_Zn–Na_Zn(-1)", "note": "In r²SCAN no such mode was found."}, {"member": "Cu_Zn–Na_Zn(0)", "note": "In r²SCAN no such mode was found."}, {"member": "Ga_Zn–Na_Zn(0)", "note": "In r²SCAN it lies 15% above the host's phonon bands. It's mostly a motion of the atoms about the light ones.", "r²SCAN": 672.0, "HSE06": 681.0, "PBEsol": 646.0, "RPBE": 657.0}, {"member": "Ag_Zn–Na_Zn(-1)", "note": "In r²SCAN no such mode was found."}, {"member": "Ag_Zn–Na_Zn(0)", "note": "In r²SCAN no such mode was found. A small gap between its levels may soften it."}, {"member": "In_Zn–Na_Zn(0)", "note": "In r²SCAN it lies in the gap between the host's phonon bands, from 269 to 379 cm⁻¹. The light atom with the largest share is Na (30%), which is nearest to O at 2.15 Å and O at 2.16 Å.", "r²SCAN": 281.0, "HSE06": 286.0, "PBEsol": 273.0, "RPBE": 281.0}], "agreement": {"margin": 10.0, "all methods": {"on_each_member's_sign": {"agree": 2, "disagree": 0}, "on_each_pair's_order": {"agree": 1, "disagree": 0}}, "HSE06 against r²SCAN": {"on_each_member's_sign": {"agree": 2, "disagree": 0}, "on_each_pair's_order": {"agree": 1, "disagree": 0}, "mean_difference": 7.0, "mean_absolute_difference_as_percent_of_the_mean_size": 1.5, "mean_absolute_difference_in_changes_between_members_as_percent_of_their_mean_size": 1.0}, "PBEsol against r²SCAN": {"on_each_member's_sign": {"agree": 2, "disagree": 0}, "on_each_pair's_order": {"agree": 1, "disagree": 0}, "mean_difference": -17.0, "mean_absolute_difference_as_percent_of_the_mean_size": 3.6, "mean_absolute_difference_in_changes_between_members_as_percent_of_their_mean_size": 4.6}, "RPBE against r²SCAN": {"on_each_member's_sign": {"agree": 2, "disagree": 0}, "on_each_pair's_order": {"agree": 1, "disagree": 0}, "mean_difference": -7.5, "mean_absolute_difference_as_percent_of_the_mean_size": 1.6, "mean_absolute_difference_in_changes_between_members_as_percent_of_their_mean_size": 3.8}}}]}